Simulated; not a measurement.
{"series": "Reactions of InF3 in the gas: abstraction at In–F", "what_changes": "the other molecule", "about": "These values are gathered from the members' own records, and the series may have further members that aren't given here. A pair of members is compared in the methods that have both. The methods disagree on it if two put it in opposite orders, each by more than any stated margin, and it's otherwise too close to tell if one is within that margin. Signs are counted likewise. A percentage is null where the mean size is within the margin. Agreement between methods doesn't show that they're right.", "quantities": [{"quantity": "the reaction's enthalpy at 298 K, in kJ/mol", "methods_and_checks": ["Single points in def2-TZVPD in PySCF, on ωB97X-D3(BJ) structures (or in a few cases ωB97X-V's) that the learned potential OrbMol-v2 proposed, with harmonic thermal terms. Each is one reaction of free molecules in the gas, which was listed by rule, and the pair may react faster in another way. Against measurements on small molecules, ωB97M-V missed three of our five marks. Its reaction enthalpies are off by 7 kJ/mol on average (8%) in 27 cases with no transition metal, which passed, and by 20 (24%) in 14 with one, which missed. Its 16 rates of abstraction are off threefold on average, which passed. Its 12 other rates are off twentyfold, and their changes between like cases by 106%, which missed. The worst are its only two of transition metals: Ti(NMe2)4 with NH3 is ten million times too slow, for no known reason, and Fe(CO)4 with H2, which changes spin, 20,000 times too fast. Its 20 activation energies are off by 7 kJ/mol (42%), which missed. In that order CCSD(T), which lacks that Ti case, is off by 6%, 16%, elevenfold, eightfold and 21%. Four more cases have no calculated rate. Nearly all the rates are of silanes and germanes, and none is of Mo, W, Ru, Rh or Ir, nor of an exchange between centres, a silylation, an addition to an oxo or a transfer of O."], "members": [{"member": "InF3 + CH3 → InF2 + CH3F", "ωB97M-V": -40.4, "PW6B95-D3(BJ)": -52.4, "PBE0-D3(BJ)": -47.5, "r²SCAN-D4": -31.2}, {"member": "InF3 + GeH3 → InF2 + GeH3F", "ωB97M-V": -103.9, "PW6B95-D3(BJ)": -114.3, "PBE0-D3(BJ)": -108.7, "r²SCAN-D4": -107.3}, {"member": "InF3 + H → InF2 + HF", "note": "Its own record has doubts.", "ωB97M-V": -137.4, "PW6B95-D3(BJ)": -145.7, "PBE0-D3(BJ)": -143.3, "r²SCAN-D4": -141.3}, {"member": "InF3 + SiCl3 → InF2 + SiCl3F", "ωB97M-V": -223.8, "PW6B95-D3(BJ)": -218.3, "PBE0-D3(BJ)": -212.1, "r²SCAN-D4": -214.5}, {"member": "InF3 + SiH3 → InF2 + SiH3F", "ωB97M-V": -206.1, "PW6B95-D3(BJ)": -208.4, "PBE0-D3(BJ)": -198.0, "r²SCAN-D4": -197.4}], "agreement": {"margin": 4.0, "all methods": {"on_each_member's_sign": {"agree": 5, "disagree": 0}, "on_each_pair's_order": {"agree": 10, "disagree": 0}}, "PW6B95-D3(BJ) against ωB97M-V": {"on_each_member's_sign": {"agree": 5, "disagree": 0}, "on_each_pair's_order": {"agree": 10, "disagree": 0}, "mean_difference": -5.5, "mean_absolute_difference_as_percent_of_the_mean_size": 5.4, "mean_absolute_difference_in_changes_between_members_as_percent_of_their_mean_size": 9.2}, "PBE0-D3(BJ) against ωB97M-V": {"on_each_member's_sign": {"agree": 5, "disagree": 0}, "on_each_pair's_order": {"agree": 10, "disagree": 0}, "mean_difference": 0.4, "mean_absolute_difference_as_percent_of_the_mean_size": 5.3, "mean_absolute_difference_in_changes_between_members_as_percent_of_their_mean_size": 11.0}, "r²SCAN-D4 against ωB97M-V": {"on_each_member's_sign": {"agree": 5, "disagree": 0}, "on_each_pair's_order": {"agree": 10, "disagree": 0}, "mean_difference": 3.98, "mean_absolute_difference_as_percent_of_the_mean_size": 4.8, "mean_absolute_difference_in_changes_between_members_as_percent_of_their_mean_size": 8.3}}}, {"quantity": "the enthalpy of the fastest path's highest saddle over the free reactants at 298 K, in kJ/mol", "methods_and_checks": ["Single points in def2-TZVPD in PySCF, on ωB97X-D3(BJ) structures (or in a few cases ωB97X-V's) that the learned potential OrbMol-v2 proposed, with harmonic thermal terms. Each is one reaction of free molecules in the gas, which was listed by rule, and the pair may react faster in another way. Against measurements on small molecules, ωB97M-V missed three of our five marks. Its reaction enthalpies are off by 7 kJ/mol on average (8%) in 27 cases with no transition metal, which passed, and by 20 (24%) in 14 with one, which missed. Its 16 rates of abstraction are off threefold on average, which passed. Its 12 other rates are off twentyfold, and their changes between like cases by 106%, which missed. The worst are its only two of transition metals: Ti(NMe2)4 with NH3 is ten million times too slow, for no known reason, and Fe(CO)4 with H2, which changes spin, 20,000 times too fast. Its 20 activation energies are off by 7 kJ/mol (42%), which missed. In that order CCSD(T), which lacks that Ti case, is off by 6%, 16%, elevenfold, eightfold and 21%. Four more cases have no calculated rate. Nearly all the rates are of silanes and germanes, and none is of Mo, W, Ru, Rh or Ir, nor of an exchange between centres, a silylation, an addition to an oxo or a transfer of O."], "members": [{"member": "InF3 + CH3 → InF2 + CH3F", "ωB97M-V": 67.0, "PW6B95-D3(BJ)": 39.5, "PBE0-D3(BJ)": 45.1, "r²SCAN-D4": 36.6}, {"member": "InF3 + H → InF2 + HF", "note": "Its own record has doubts.", "ωB97M-V": -1.9, "PW6B95-D3(BJ)": -8.2, "PBE0-D3(BJ)": -8.9, "r²SCAN-D4": -24.9}], "agreement": {"margin": 4.0, "all methods": {"on_each_member's_sign": {"agree": 1, "disagree": 0, "too_close_to_tell": 1}, "on_each_pair's_order": {"agree": 1, "disagree": 0}}, "PW6B95-D3(BJ) against ωB97M-V": {"on_each_member's_sign": {"agree": 1, "disagree": 0, "too_close_to_tell": 1}, "on_each_pair's_order": {"agree": 1, "disagree": 0}, "mean_difference": -16.9, "mean_absolute_difference_as_percent_of_the_mean_size": 49.1, "mean_absolute_difference_in_changes_between_members_as_percent_of_their_mean_size": 30.8}, "PBE0-D3(BJ) against ωB97M-V": {"on_each_member's_sign": {"agree": 1, "disagree": 0, "too_close_to_tell": 1}, "on_each_pair's_order": {"agree": 1, "disagree": 0}, "mean_difference": -14.4, "mean_absolute_difference_as_percent_of_the_mean_size": 41.9, "mean_absolute_difference_in_changes_between_members_as_percent_of_their_mean_size": 21.6}, "r²SCAN-D4 against ωB97M-V": {"on_each_member's_sign": {"agree": 1, "disagree": 0, "too_close_to_tell": 1}, "on_each_pair's_order": {"agree": 1, "disagree": 0}, "mean_difference": -26.7, "mean_absolute_difference_as_percent_of_the_mean_size": 77.5, "mean_absolute_difference_in_changes_between_members_as_percent_of_their_mean_size": 10.7}}}]}